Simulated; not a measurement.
{"material": "P4₂/nmc ZrO₂(001) on I4/mmm CaO₂(001)", "family": "junctions of semiconductors and insulators", "design": {"substrate": "CaO2", "film": "ZrO2 P4_2/nmc", "fit": 1}, "method": "One abrupt interface between two stoichiometric slabs in vacuum, at 0 K, with the film strained to the substrate. Indices are on the axes of each space group's standard setting. Each crystal was relaxed beforehand in r²SCAN+rVV10 in VASP. The learned potential PET-MAD ranked its faces and endings, and with D3 chose the arrangement, and but for magnetic metals and some other magnets set the film's thinning and inner displacements and each slab's far face, which DFT holds as they are. r²SCAN+rVV10 in our DFT code (PAW, 480 eV, dipole correction) relaxed up to 6 Å on each side of the interface, and the same atoms of each slab alone, for up to three pairs of endings. The values are those of the pair with the highest work of separation less the cost of its two cuts, which is the potential's less what the bare slabs gain in DFT. Band edges are those of the unstrained bulk crystals in HSE06, plus any spin–orbit shift from r²SCAN in VASP, lined up by the atoms' potentials in each slab's middle, and followed to the interface along any field there.", "check_against_measurements": {"summary": "The valence offsets were compared with published measurements on 103 pairs, whatever face was measured, and the conduction offsets on 40, many of them derived from measured gaps. They were 0.91 and 0.93 eV off (root mean square). Half of the valence offsets were within 0.38 eV, but 19 missed by over 1 eV, and the worst by 3.9 eV. Sorted afterwards, those with a face that is said to be made neutral by a partly filled plane, or with a warning of a field, did no better than predicting no change, and those with a gap of over 6 eV were about 1.2 eV off. The work and the dipole are unchecked. About a fifth of the library was added after this comparison: most of its magnets, ordered alloys and semimetals, every crystal of over 24 atoms, and those with Pr, Nd or a noble gas.", "properties": {"valence offset": {"bar": "missed, with a mean error in a change of 0.92 eV, against a bar of 0.35 and 1.76 for predicting no change", "least_change_taken_as_resolved": "0.95 eV"}, "conduction offset": {"bar": "missed, with a mean error in a change of 0.70 eV, against a bar of 0.35 and 1.42 for predicting no change", "least_change_taken_as_resolved": "0.95 eV"}}}, "known_limit": "Our DFT code often warns that a k-mesh, which is shifted off Γ, lacks the crystal's symmetry. For 107 bulk crystals with that warning, the HSE06 gaps were within 0.1 eV of VASP's. Its effect on the slabs is untested.", "warnings": ["Nothing tests how far the two crystals would react in time, or whether this interface could be grown. Other faces, endings or oxygen contents can give very different values."], "substrate": {"formula": "CaO2", "space_group": "I4/mmm", "lattice_lengths_A": [3.273, 3.273, 6.634], "face": "(001)", "cells_in_the_ending": 1, "outer_planes_before_relaxing": "O, Ca at 0.8 Å, O at 1.5 Å", "on_the_relaxed_bare_face": "each element's outermost atom lies at a depth of 0.0 Å for O and 0.8 Å for Ca", "hse06_gap_eV": 5.11, "r2scan_rvv10_gap_without_spin_orbit_coupling_eV": 3.51, "spin_orbit_coupling_included": false, "bare_ionisation_energy_eV": 6.44, "bare_electron_affinity_eV": 1.33}, "film": {"formula": "ZrO2", "space_group": "P4_2/nmc", "lattice_lengths_A": [3.596, 3.596, 5.201], "face": "(001)", "cells_in_the_ending": 1, "outer_planes_before_relaxing": "O, Zr at 1.0 Å, O at 2.1 Å, O at 2.6 Å", "on_the_relaxed_bare_face": "each element's outermost atom lies at a depth of 0.0 Å for O and 0.9 Å for Zr", "note": "The lattice lengths are the unstrained crystal's, and the bare levels the strained film's.", "hse06_gap_eV": 5.69, "r2scan_rvv10_gap_without_spin_orbit_coupling_eV": 4.58, "spin_orbit_coupling_included": true, "bare_ionisation_energy_eV": 8.85, "bare_electron_affinity_eV": 3.16}, "fit": "4 cells of ZrO₂(001) on 5 of CaO₂(001), with [010] along [120], in 53.6 Å² and 174 atoms; the film is strained by +1.8% and +1.8% in the plane and −0.5% along its normal", "values": {"valence_offset_eV": -1.6, "conduction_offset_eV": -1.02, "work_of_separation_J_per_m2": 0.68, "shortest_distance_across_A": 2.16, "interface_dipole_eV": 0.81, "alignment": "staggered (type II), with the lower conduction edge in ZrO₂ and the higher valence edge in CaO₂"}, "standard_errors": {}, "definitions": {"valence_offset_eV": "The film's valence edge less the substrate's.", "conduction_offset_eV": "The film's conduction edge less the substrate's.", "work_of_separation_J_per_m2": "The energy to part the interface into two relaxed slabs, with the film still strained.", "shortest_distance_across_A": "The shortest distance between an atom of the substrate and one of the film.", "interface_dipole_eV": "How far joining raises the film's levels against the substrate's, from where a common vacuum level puts them."}, "search": ["the learned potential PET-MAD, with D3's dispersion, relaxed 32 placings, and has a work of separation of 0.67 J/m² for this one", "CaO₂ ends, before relaxing and in one cell of its face, in O, Ca at 0.8 Å, O at 1.5 Å", "ZrO₂ ends, before relaxing and in one cell of its face, in O, Zr at 1.0 Å, O at 2.1 Å, O at 2.6 Å"], "other_endings": [], "bonding": "shortest distance across 2.16 Å (Zr–O, the film's atom first); contacts within 1.17 times their covalent radii and 0.7 Å of both atoms' shortest: Zr–O 1.9 per nm² at 2.16 Å, O–Ca 3.7 per nm² at 2.33–2.39 Å", "structure": {"cell_A": [[3.273, 6.546, 0.0], [-6.546, 3.273, 0.0], [0.0, 0.0, 51.2]], "symbols": "O Ca O O Ca O O Ca O O Ca O O Ca O O Ca O O Ca O O Ca O O Ca O O Ca O O Ca O O Ca O O Ca O O Ca O O Ca O O Ca O O Ca O O Ca O O Ca O O Ca O O Ca O O Ca O O Ca O O Ca O O Ca O O Ca O O Ca O O Ca O O Ca O O Ca O O Zr O O Zr O O Zr O O Zr O O Zr O O Zr O O Zr O O Zr O O Zr O O Zr O O Zr O O Zr O O Zr O O Zr O O Zr O O Zr O O Zr O O Zr O O Zr O O Zr O O Zr O O Zr O O Zr O O Zr O O Zr O O Zr O O Zr O O Zr O", "substrate_atoms": 90, "positions_from_the_learned_potential_A": [[-3.28, 3.26, 6.73], [-1.64, 4.9, 7.55], [-3.27, 3.27, 8.24], [-1.65, 4.91, 10.09], [-3.28, 3.27, 10.85], [-1.64, 4.91, 11.59], [-3.27, 3.27, 13.4], [-1.64, 4.91, 14.15], [-3.27, 3.27, 14.91], [-1.64, 4.91, 16.72], [-3.27, 3.27, 17.47], [-1.64, 4.91, 18.22], [-3.27, 3.27, 20.04], [-1.66, 4.9, 20.75], [-3.3, 3.32, 21.53], [-1.83, 5.03, 23.63], [-3.29, 3.33, 24.61], [-1.59, 4.95, 25.12], [-3.28, 6.54, 6.73], [-1.64, 8.18, 7.55], [-3.27, 6.54, 8.24], [-1.65, 8.19, 10.09], [-3.28, 6.55, 10.85], [-1.64, 8.18, 11.59], [-3.27, 6.55, 13.4], [-1.64, 8.18, 14.15], [-3.27, 6.55, 14.91], [-1.64, 8.18, 16.72], [-3.27, 6.55, 17.47], [-1.64, 8.18, 18.22], [-3.27, 6.55, 20.04], [-1.63, 8.16, 20.89], [-3.27, 6.51, 21.53], [-1.36, 8.51, 23.35], [-3.36, 6.56, 24.77], [-1.72, 8.22, 24.77], [-3.28, 9.81, 6.73], [-4.91, 4.9, 7.55], [-3.27, 9.81, 8.24], [-4.92, 4.91, 10.09], [3.26, 6.55, 10.85], [-4.91, 4.91, 11.59], [0.0, 0.0, 13.4], [-4.91, 4.91, 14.15], [0.0, 0.0, 14.91], [-4.91, 4.91, 16.72], [0.0, 0.0, 17.47], [-4.91, 4.91, 18.22], [0.0, 0.0, 20.04], [-4.89, 4.91, 20.61], [-6.49, 3.32, 21.52], [-5.01, 4.88, 24.39], [3.2, 6.46, 23.85], [-5.31, 5.62, 25.64], [-0.0, 3.26, 6.73], [1.63, 4.9, 7.55], [-0.0, 3.27, 8.24], [1.62, 4.91, 10.09], [-0.01, 3.27, 10.85], [1.64, 4.91, 11.59], [0.0, 3.27, 13.4], [1.64, 4.91, 14.15], [0.0, 3.27, 14.91], [1.64, 4.91, 16.72], [0.0, 3.27, 17.47], [1.64, 4.91, 18.22], [0.0, 3.27, 20.04], [1.65, 4.88, 20.83], [0.02, 3.23, 21.53], [1.9, 4.55, 23.32], [-0.11, 3.35, 24.06], [1.52, 5.09, 24.67], [-0.0, 6.54, 6.73], [-1.64, 1.63, 7.55], [-0.0, 6.54, 8.24], [-1.65, 1.64, 10.09], [-0.01, 6.55, 10.85], [-1.64, 1.64, 11.59], [0.0, 6.55, 13.4], [-1.64, 1.64, 14.15], [0.0, 6.55, 14.91], [-1.64, 1.64, 16.72], [0.0, 6.55, 17.47], [-1.64, 1.64, 18.22], [0.0, 6.55, 20.04], [-1.67, 1.65, 20.86], [-0.0, 6.45, 21.54], [-1.59, 1.54, 23.26], [-0.09, 6.66, 24.16], [-1.64, 1.66, 24.74], [-2.23, 4.94, 44.47], [-1.41, 6.57, 43.55], [-3.04, 7.4, 42.65], [-2.22, 4.94, 41.87], [-3.87, 5.74, 40.93], [-3.03, 7.36, 39.95], [-2.21, 4.91, 39.31], [-1.4, 6.54, 38.33], [-3.03, 7.36, 37.31], [-2.22, 4.91, 36.76], [-3.85, 5.73, 35.74], [-3.03, 7.36, 34.72], [-2.21, 4.91, 34.17], [-1.4, 6.54, 33.15], [-3.09, 7.29, 32.19], [-2.1, 4.97, 31.5], [-3.8, 5.88, 30.59], [-2.71, 7.34, 29.62], [-1.7, 4.91, 28.74], [-1.32, 6.71, 27.92], [-2.99, 7.33, 26.96], [-0.59, 8.21, 44.47], [-3.04, 3.3, 43.55], [-4.68, 4.13, 42.65], [-0.59, 8.21, 41.87], [-2.24, 9.01, 40.93], [-4.67, 4.09, 39.95], [-0.57, 8.18, 39.31], [-3.04, 3.27, 38.33], [-4.67, 4.09, 37.31], [-0.58, 8.18, 36.76], [-2.22, 9.0, 35.74], [-4.67, 4.09, 34.72], [-0.58, 8.18, 34.17], [-3.04, 3.27, 33.15], [-4.6, 4.21, 32.11], [-0.61, 8.26, 31.57], [-2.09, 9.19, 30.43], [-4.34, 4.18, 29.5], [-0.28, 8.14, 28.93], [-2.4, 3.09, 28.04], [-3.93, 3.7, 26.86], [1.04, 3.3, 44.47], [1.87, 4.94, 43.55], [0.23, 5.76, 42.65], [1.05, 3.3, 41.87], [-0.6, 4.1, 40.93], [0.24, 5.73, 39.95], [1.06, 3.27, 39.31], [1.87, 4.91, 38.33], [0.24, 5.73, 37.31], [1.06, 3.27, 36.76], [-0.58, 4.09, 35.74], [0.24, 5.73, 34.72], [1.06, 3.27, 34.17], [1.87, 4.91, 33.15], [0.29, 5.84, 32.13], [1.05, 3.34, 31.52], [-0.45, 4.3, 30.5], [0.77, 5.71, 29.61], [1.38, 3.26, 28.71], [1.93, 5.09, 27.89], [0.39, 6.03, 26.97], [2.68, 6.58, 44.47], [0.23, 1.66, 43.55], [-1.4, 2.49, 42.65], [2.69, 6.57, 41.87], [1.04, 7.37, 40.93], [-1.4, 2.45, 39.95], [2.7, 6.54, 39.31], [0.24, 1.64, 38.33], [-1.4, 2.45, 37.31], [2.69, 6.55, 36.76], [1.06, 7.36, 35.74], [-1.4, 2.45, 34.72], [2.7, 6.54, 34.17], [0.24, 1.64, 33.15], [-1.45, 2.34, 32.25], [2.83, 6.6, 31.46], [1.08, 7.51, 30.67], [-1.27, 2.55, 29.78], [-3.29, 9.77, 28.56], [-5.56, 4.8, 27.66], [-0.89, 2.27, 27.15]], "relaxed_positions_A": [[-3.28, 3.26, 6.73], [-1.64, 4.9, 7.55], [-3.27, 3.27, 8.24], [-1.65, 4.91, 10.09], [-3.28, 3.27, 10.85], [-1.64, 4.91, 11.59], [-3.27, 3.27, 13.4], [-1.64, 4.91, 14.15], [-3.27, 3.27, 14.91], [-1.64, 4.91, 16.72], [-3.27, 3.27, 17.47], [-1.64, 4.91, 18.22], [-3.27, 3.27, 20.04], [-1.65, 4.91, 20.73], [-3.29, 3.33, 21.53], [-1.83, 5.02, 23.61], [-3.27, 3.3, 24.53], [-1.59, 4.94, 25.1], [-3.28, 6.54, 6.73], [-1.64, 8.18, 7.55], [-3.27, 6.54, 8.24], [-1.65, 8.19, 10.09], [-3.28, 6.55, 10.85], [-1.64, 8.18, 11.59], [-3.27, 6.55, 13.4], [-1.64, 8.18, 14.15], [-3.27, 6.55, 14.91], [-1.64, 8.18, 16.72], [-3.27, 6.55, 17.47], [-1.64, 8.18, 18.22], [-3.27, 6.55, 20.04], [-1.63, 8.17, 20.88], [-3.26, 6.51, 21.53], [-1.38, 8.51, 23.31], [-3.36, 6.54, 24.71], [-1.74, 8.19, 24.73], [-3.28, 9.81, 6.73], [-4.91, 4.9, 7.55], [-3.27, 9.81, 8.24], [-4.92, 4.91, 10.09], [3.26, 6.55, 10.85], [-4.91, 4.91, 11.59], [0.0, 0.0, 13.4], [-4.91, 4.91, 14.15], [0.0, 0.0, 14.91], [-4.91, 4.91, 16.72], [0.0, 0.0, 17.47], [-4.91, 4.91, 18.22], [0.0, 0.0, 20.04], [-4.89, 4.91, 20.6], [-6.49, 3.34, 21.52], [-5.01, 4.87, 24.36], [3.19, 6.46, 23.83], [-5.3, 5.61, 25.61], [-0.0, 3.26, 6.73], [1.63, 4.9, 7.55], [-0.0, 3.27, 8.24], [1.62, 4.91, 10.09], [-0.01, 3.27, 10.85], [1.64, 4.91, 11.59], [0.0, 3.27, 13.4], [1.64, 4.91, 14.15], [0.0, 3.27, 14.91], [1.64, 4.91, 16.72], [0.0, 3.27, 17.47], [1.64, 4.91, 18.22], [0.0, 3.27, 20.04], [1.65, 4.88, 20.82], [0.02, 3.25, 21.53], [1.87, 4.57, 23.33], [-0.11, 3.34, 24.03], [1.52, 5.1, 24.69], [-0.0, 6.54, 6.73], [-1.64, 1.63, 7.55], [-0.0, 6.54, 8.24], [-1.65, 1.64, 10.09], [-0.01, 6.55, 10.85], [-1.64, 1.64, 11.59], [0.0, 6.55, 13.4], [-1.64, 1.64, 14.15], [0.0, 6.55, 14.91], [-1.64, 1.64, 16.72], [0.0, 6.55, 17.47], [-1.64, 1.64, 18.22], [0.0, 6.55, 20.04], [-1.66, 1.65, 20.85], [0.0, 6.46, 21.54], [-1.62, 1.57, 23.25], [-0.09, 6.65, 24.08], [-1.62, 1.63, 24.75], [-2.21, 4.91, 44.4], [-1.39, 6.55, 43.48], [-3.03, 7.37, 42.57], [-2.21, 4.91, 41.8], [-3.86, 5.71, 40.86], [-3.02, 7.34, 39.88], [-2.19, 4.88, 39.24], [-1.38, 6.52, 38.25], [-3.02, 7.34, 37.23], [-2.2, 4.88, 36.69], [-3.84, 5.7, 35.67], [-3.02, 7.34, 34.65], [-2.2, 4.88, 34.1], [-1.38, 6.52, 33.08], [-3.08, 7.26, 32.12], [-2.08, 4.95, 31.43], [-3.79, 5.86, 30.52], [-2.7, 7.32, 29.55], [-1.67, 4.9, 28.67], [-1.32, 6.69, 27.84], [-2.99, 7.3, 26.89], [-0.58, 8.19, 44.4], [-3.03, 3.27, 43.48], [-4.66, 4.1, 42.57], [-0.57, 8.18, 41.8], [-2.22, 8.98, 40.86], [-4.66, 4.06, 39.88], [-0.56, 8.15, 39.24], [-3.02, 3.25, 38.25], [-4.66, 4.06, 37.23], [-0.56, 8.16, 36.69], [-2.2, 8.97, 35.67], [-4.65, 4.06, 34.65], [-0.56, 8.15, 34.1], [-3.02, 3.25, 33.08], [-4.58, 4.19, 32.04], [-0.6, 8.24, 31.51], [-2.07, 9.16, 30.34], [-4.32, 4.17, 29.42], [-0.28, 8.12, 28.88], [-2.4, 3.08, 27.97], [-3.94, 3.66, 26.8], [1.06, 3.28, 44.4], [1.88, 4.91, 43.48], [0.25, 5.74, 42.57], [1.07, 3.27, 41.8], [-0.58, 4.07, 40.86], [0.25, 5.7, 39.88], [1.08, 3.24, 39.24], [1.89, 4.88, 38.25], [0.25, 5.7, 37.23], [1.07, 3.25, 36.69], [-0.57, 4.06, 35.67], [0.26, 5.7, 34.65], [1.07, 3.24, 34.1], [1.89, 4.88, 33.08], [0.32, 5.82, 32.06], [1.06, 3.32, 31.46], [-0.43, 4.28, 30.42], [0.81, 5.69, 29.54], [1.37, 3.25, 28.66], [1.94, 5.08, 27.81], [0.4, 6.03, 26.92], [2.7, 6.55, 44.4], [0.24, 1.64, 43.48], [-1.39, 2.46, 42.57], [2.7, 6.55, 41.8], [1.05, 7.35, 40.86], [-1.38, 2.43, 39.88], [2.72, 6.52, 39.24], [0.25, 1.61, 38.25], [-1.38, 2.43, 37.23], [2.71, 6.52, 36.69], [1.07, 7.34, 35.67], [-1.38, 2.43, 34.65], [2.71, 6.52, 34.1], [0.25, 1.61, 33.08], [-1.44, 2.31, 32.18], [2.85, 6.59, 31.38], [1.1, 7.49, 30.6], [-1.27, 2.54, 29.72], [-3.26, 9.74, 28.49], [-5.55, 4.79, 27.59], [-0.89, 2.24, 27.1]], "largest_force_eV_per_A": 0.057}, "run_times": ["structure search with the learned potential PET-MAD and D3 (174 atoms): 536 s on 16 vCPUs (AMD EPYC).", "r²SCAN+rVV10 potentials and edges of a bulk crystal in our DFT code, 2 runs (3 to 6 atoms): 4 s each on 16 vCPUs (AMD EPYC).", "HSE06 band edges of a bulk crystal in our DFT code, 2 runs (3 to 6 atoms): 6 s each on 16 vCPUs (AMD EPYC).", "r²SCAN+rVV10 relaxation of a slab in our DFT code, 3 runs (84 to 174 atoms): 29 to 224 s each on 16 vCPUs (AMD EPYC).", "r²SCAN+rVV10 single point of a slab in our DFT code, 3 runs (84 to 174 atoms): 41 to 178 s each on 16 vCPUs (AMD EPYC)."]}